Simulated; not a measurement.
{"formula": "Mn3PSe8", "space_group": "R-3m", "property": "effective masses", "method": {"name": "r²SCAN+rVV10 without spin–orbit coupling or phonons, as the bare bands' conductivity masses, averaged over each edge's carriers at 300 K", "program": "The DFT code and BoltzTraP2 26.3.1", "known_error": "Our tests don't cover masses that fail their checks, or that are from a gap under 0.1 eV."}, "notes": ["Carrier masses, by BoltzTraP2 on the DFT code's bands in r²SCAN+rVV10 without spin–orbit coupling, whose gap is 0.09 eV. They are averaged over the carriers in all of a band edge's valleys at 300 K, with one relaxation time. The figures in these notes are only a guide, and aren't given as values.", "The remaining notes are on the crystal's structure and ground state.", "r²SCAN+rVV10 can choose the wrong magnetic order, or give one to a crystal that really has none."], "caution": "Some of these results are doubtful; see the notes after them.", "values": {"electron_mass_mₑ": null, "hole_mass_mₑ": null}, "structure": {"cell": {"a": 7.059, "c": 17.889}, "sites": [["Mn", "9d", 0.5, 0, 0.5], ["P", "3b", 0, 0, 0.5], ["Se", "6c", 0, 0, 0.2451], ["Se", "18h", 0.1665, 0.8335, 0.0894]], "relaxed_in": "r²SCAN+rVV10", "starting_structure": "a guess, made by putting other elements into another crystal's structure, and relaxing or resizing it with learned potentials"}, "ground_state": {"method": "r²SCAN+rVV10", "program": "dft", "energy_above_hull_meV_per_atom": 34, "magnetic_order": "antiferromagnetic"}, "notes_on_the_results": {"notes": ["Electrons: 0.66 mₑ in the ab plane and 1.06 along c, with a harmonic mean of 0.76. Their density-of-states mass, with all bands and valleys, is 0.60 mₑ. At the edge's own wavevector, the next band of its spin lies 0.61 eV higher. Among the states within 0.1 eV of the edge, that vertical distance falls to about 0.53 eV.", "Holes: 1.02 mₑ in the ab plane and 2.98 along c, with a harmonic mean of 1.30. Their density-of-states mass, with all bands and valleys, is 7.27 mₑ. At the edge's own wavevector, the next band of its spin lies 0.73 eV lower. Among the states within 0.1 eV of the edge, that vertical distance falls to zero.", "The magnetic cell is twice as large as the crystal's primitive cell. That folds the bands, so the next band can be the same one, brought from another wavevector.", "With a gap under 0.1 eV the masses are unsure, since a slight error in the levels could close it, or change a light mass greatly.", "The remaining notes are on the crystal's structure and ground state.", "Calculated moments can open a gap as narrow as this crystal's in one that is really a metal, as r²SCAN's do in TaSe₂, though a real gap may also be wider."]}, "run_times": {"this_property": ["r²SCAN+rVV10 single point with band energies, 7 runs (24 atoms, 196 k-points, spin-polarised): from 19 s (bands at 1 k-point) to 2.9 min (bands at 264 k-points) on 16 vCPUs (AMD EPYC), summing to 13 min.", "BoltzTraP2, band interpolation and Boltzmann transport (24 atoms, 16 bands, 621 irreducible k-points): 9 s on 4 vCPUs (Intel Xeon).", "Together these used 3.5 vCPU-hours."]}}